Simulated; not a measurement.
{"film": "amorphous In–Zn oxide (In:Zn = 1:2)", "defect": "two H in an oxygen vacancy", "series": "Pairs of H in oxygen vacancies in amorphous In–Zn oxide (In:Zn = 1:2), from site to site", "method": "Plane-wave PAW DFT in our DFT code, at the one k-point (¼, ¼, ¼) and at the film's own fixed lattice. r²SCAN found the structures, with the middle of a smooth cutoff at 330 eV in the searches and then at 540 eV. HSE06, DD-PBE0 and HISS are single points at those structures, at 510 eV. DD-PBE0 has 1/ε∞ = 0.249 of exact exchange, by the film's calculated ε∞, and HISS is a double range-separated hybrid. An even number of electrons was relaxed without spin, and then tested for a lower magnetic state in r²SCAN, but in the hybrids only at saddles with a narrow gap. \"HSE06, relaxed\" is no single point, but has each structure converged again in HSE06. At each charge DFT relaxed starting structures about the site, and for a full shell that stayed there a learned potential proposed more. The lowest form at the site was taken, which needn't be the lowest in the cell. Where hops were searched, it then settled, step by step, into any lower minimum that it reaches with its electrons kept, either over less than 0.2 eV or, if that minimum is no hop away, by a way no higher than its lowest hop. Values are for the settled form unless they say otherwise. At charge 0 only forms with both H on metals were searched, and others may lie lower. At +2, which was searched less widely, the pair is H₂, or one H on metal with a hydroxyl near it. A hop moves an O or H by over 1.5 Å to another site, or changes what an H is bonded to. It keeps any trapped electrons at every minimum and saddle on its way, and in r²SCAN has a barrier back of at least 0.15 eV. Its barrier is r²SCAN's highest saddle over the start, with no zero-point energy or correction for images. Where it has several, those within 0.1 eV of that one were tested too, and some lower ones, as where its prefactor is large. Its rate adds the waiting time over any of them that lengthens the wait by a quarter or more in some method. An untested one may still be the slowest. A rate is along that one way, and counts no time in any minimum but the start. A hop's end may fall further. A single hop may be undone, so these aren't the activation energies of diffusion. Climbing-image nudged elastic bands (NEBs) ran towards the likeliest neighbouring minima. A saddle was sought at each hump, and any that converged was relaxed down both sides, until saddles, or NEBs with no hump, joined the two ends, or a few rounds had run. The lowest hops found are given, with each sort of end in turn. Rates are from harmonic transition-state theory with quantum modes and no thermal expansion, times Skodje and Truhlar's tunnelling factor for a parabolic barrier. A prefactor is one saddle's rate divided by exp(−barrier/kT), so it includes the zero-point energy, which the barrier leaves out. Every method's rate has r²SCAN's prefactor, in which any other mode within 15 cm⁻¹ of zero counts as 15. The modes are the whole cell's, at the lower cutoff. Structures and charges are r²SCAN's. In, Ga and Zn count as bonded to O within 2.65, 2.35 and 2.5 Å, and to H within 2.45, 2.2 and 2.25. A bond to O is broken or made if it passes that by 0.15 Å on both sides. Coordinates are in Å from the O, the vacant site, the H or the middle of two H.", "film's_making": "The film is modelled by 7 cubic, periodic and stoichiometric cells of 156 atoms, with no surface and no hydrogen of their own. A learned potential cooled each from a melt, at 10 K/ps from 1,900 to 700 K, at no pressure. 1 more of this film's cells was dropped for beginning to crystallise. r²SCAN relaxed the cells to zero pressure, though a cube keeps a shear stress of about 1 GPa, and aged them: it put a vacancy (neutral, and +2) or a proton at each O, or a hydride beside each metal atom, relaxed, undid that and relaxed again, and kept any form that was over 0.04 eV lower with no O–O or metal–metal bond. A wider search can still find lower ones. A sputtered or ALD film isn't made so, and its structure may differ.", "known_errors": "At 34 sites r²SCAN's search was repeated with twice the effort and another seed. Of their 50 lowest barriers, 37 stayed within 0.05 eV. The rest moved by a median of 24%, and three several-fold, mostly as the defect began in another form. At the full cutoff and with opposite finite differences, 12 hops' r²SCAN prefactors moved by 0.08 of a decade (root mean square; 20%), but the harmonic approximation itself wasn't tested. Converged again in cells eight times as large, in r²SCAN at the lower cutoff, 61 barriers moved by 0.10 eV (root mean square; 12% of their mean), and most where the defect rearranges the film widely. Nine more had saddles whose filled level lay over r²SCAN's conduction edge or within 0.3 eV of it, and at least four of those ionised. Even with their electrons kept at the defect, the nine fell by 25% on average (17% in HSE06 at those structures), and two by over 75%. At the same structures, 31 r²SCAN barriers differed in VASP by 0.05 eV (root mean square; 6%). Against the RPA at the same structures, 36 barriers of defects with H were on average 12% lower in r²SCAN, and 7 to 8% in HSE06 and DD-PBE0, while HISS's scattered by 12%. For 24 of bare vacancies, the root mean square difference was 5% in HSE06 and DD-PBE0, 10% in r²SCAN and 14% in HISS.", "lab_check": "We found no measured barrier or rate that is known to be this defect's, so these values are unchecked. Models of films' anneals and transistors' drift that were built on like calculations have missed their tests against measurements.", "cell": {"atoms": "In24 Zn48 O84", "side_Å": 12.48, "film's_density_g/cm³": 6.17}, "site": "cell 5, site 74 (InZn3), an O that was chosen at random, apart from its cell's others", "charges": [{"charge": "0", "start": {"vacant_O_site_in_the_perfect_film": {"its_metals_(and_how_many_O_each_has)": "Zn at 1.92 Å (4 O), Zn at 1.99 Å (4 O), Zn at 2.08 Å (5 O), In at 2.10 Å (4 O)", "Bader_charge_e": -1.29, "electron's_potential_energy_over_the_mean_at_O_eV": -0.4}, "hydrogen_is": "two H on metals", "hydrogen": [{"nearest_O_Å": 2.532, "its_metals": "Zn at 1.62 Å (3 O), In at 2.04 Å (4 O)", "other_H_Å": 2.621, "Bader_charge_e": -0.45}, {"nearest_O_Å": 2.576, "its_metals": "Zn at 1.62 Å (4 O), In at 1.82 Å (4 O)", "other_H_Å": 2.621, "Bader_charge_e": -0.45}]}, "search": "31 relaxations at neighbouring places, 27 NEBs and 37 saddles", "ionising": "It can give electrons to the conduction band, as it becomes one H on metal and a hydroxyl. In r²SCAN the lowest such way found has its top 0.98 eV over the start. That is only an upper bound, and has no rate, since the band lies well over its true edge at this k-point.", "hops": [{"hop": "H moves among the metals", "saddles_on_the_way": 1, "H_moves_Å": [1.63, 0.17], "film's_change": {"furthest_move": "O by 1.26 Å", "move_over_0.5_Å": "2 O and 2 Zn", "bonds_broken": "1 In–O and 2 Zn–O", "bonds_made": "2 Zn–O"}, "saddle": {"its_unstable_mode_moves_most": "H", "hydrogen": [{"nearest_O_Å": 2.528, "its_metals": "Zn at 1.60 Å (3 O), In at 2.24 Å (3 O)", "other_H_Å": 2.448, "Bader_charge_e": -0.46}, {"nearest_O_Å": 2.474, "its_metals": "Zn at 1.67 Å (4 O), In at 1.80 Å (3 O)", "other_H_Å": 2.448, "Bader_charge_e": -0.44}], "atoms_within_3.5_Å_of_the_moving_H_xyz": "H 0.00 0.00 0.00; Zn 0.90 -1.31 0.20; In -2.10 -0.72 -0.32; H -1.41 -1.73 1.00; O -1.84 1.07 -1.36; Zn 0.32 0.56 2.47; Zn 2.00 1.68 0.00; O 2.59 -0.34 -0.06; O -1.08 1.67 2.02; O 0.52 2.73 -0.90; In -1.36 2.62 0.09; O 1.73 1.76 1.95; O 1.08 -2.27 1.96; In -0.02 1.70 -2.73; O 0.70 -3.12 -0.54; O -2.01 -2.46 -1.46", "imaginary_wavenumber_cm⁻¹": 133}, "end": {"hydrogen_is": "two H on metals", "hydrogen": [{"nearest_O_Å": 2.566, "its_metals": "Zn at 1.65 Å (3 O), Zn at 1.69 Å (3 O)", "other_H_Å": 2.285, "Bader_charge_e": -0.44}, {"nearest_O_Å": 2.568, "its_metals": "Zn at 1.75 Å (4 O), In at 1.82 Å (3 O)", "other_H_Å": 2.285, "Bader_charge_e": -0.45}]}, "end_over_the_start_eV": {"r²SCAN": 0.45, "HSE06": 0.49, "DD-PBE0": 0.49, "HISS": 0.61, "HSE06, relaxed": 0.48}, "barrier_eV": {"r²SCAN": 0.66, "HSE06": 0.69, "DD-PBE0": 0.69, "HISS": 0.79, "HSE06, relaxed": 0.69}, "barrier's_range_across_methods": {"eV": 0.12, "percent_of_their_mean": 17}, "repeats": [{"method": "Exact exchange with RPA correlation in our DFT code, on r²SCAN's orbitals, with a screening cutoff of 200 eV and at the same k-point and structures. The program warns of so coarse a mesh, but in one InGaZnO₄ cell a 2×2×2 one moved a level and two barriers by under 0.01 eV (about 1% of a barrier).", "barrier_eV": 0.66}], "zero-point_change_eV": -0.08, "rates": {"100 °C": {"prefactor_THz": 820.0, "log10_of_the_rate_per_second": {"r²SCAN": 6.0, "HSE06": 5.6, "DD-PBE0": 5.6, "HISS": 4.3, "HSE06, relaxed": 5.6}, "range_in_decades": 1.7, "H's_rate_over_D's": 1.3}, "250 °C": {"prefactor_THz": 610.0, "log10_of_the_rate_per_second": {"r²SCAN": 8.4, "HSE06": 8.2, "DD-PBE0": 8.2, "HISS": 7.2, "HSE06, relaxed": 8.1}, "range_in_decades": 1.2, "H's_rate_over_D's": 1.2}, "400 °C": {"prefactor_THz": 540.0, "log10_of_the_rate_per_second": {"r²SCAN": 9.8, "HSE06": 9.6, "DD-PBE0": 9.6, "HISS": 8.8, "HSE06, relaxed": 9.6}, "range_in_decades": 0.9, "H's_rate_over_D's": 1.2}}}, {"hop": "from two H on metals to one H on metal and a hydroxyl", "saddles_on_the_way": 1, "H_moves_Å": [0.2, 1.99], "film's_change": {"furthest_move": "O by 0.72 Å", "move_over_0.5_Å": "1 O", "bonds_broken": "2 Zn–O", "bonds_made": "1 In–O"}, "saddle": {"its_unstable_mode_moves_most": "H", "hydrogen": [{"nearest_O_Å": 2.44, "other_H_Å": 3.457, "Bader_charge_e": -0.43}, {"nearest_O_Å": 1.451, "its_metals": "Zn at 1.67 Å (3 O), In at 2.21 Å (4 O)", "other_H_Å": 3.457, "Bader_charge_e": -0.06}], "imaginary_wavenumber_cm⁻¹": 1087}, "end": {"hydrogen_is": "one H on metal and a hydroxyl", "hydrogen": [{"nearest_O_Å": 2.403, "its_metals": "Zn at 1.60 Å (3 O), In at 2.08 Å (4 O)", "other_H_Å": 3.999, "Bader_charge_e": -0.44}, {"nearest_O_Å": 0.996, "next_O_Å": 2.51, "between_those_O_Å": 2.84, "nearest_O's_metals": "Zn at 1.99 Å (4 O), Zn at 2.12 Å (4 O), In at 2.16 Å (6 O)", "other_H_Å": 3.999, "Bader_charge_e": 0.48}], "trapped_electrons": {"of_the_highest_filled_level": "Zn with 3 O has 18% (and gains 0.58 e), In with 4 O has 10% (and gains 0.40 e)", "closest_of_those_metals": "Zn–In at 2.86 Å, against 3.41 in the perfect film"}}, "end_over_the_start_eV": {"r²SCAN": 0.25, "HSE06": 0.21, "DD-PBE0": 0.22, "HISS": 0.36, "HSE06, relaxed": 0.2}, "barrier_eV": {"r²SCAN": 0.8, "HSE06": 0.86, "DD-PBE0": 0.87, "HISS": 1.02, "HSE06, relaxed": 0.86}, "barrier's_range_across_methods": {"eV": 0.22, "percent_of_their_mean": 25}, "zero-point_change_eV": -0.07, "rates": {"100 °C": {"prefactor_THz": 360.0, "log10_of_the_rate_per_second": {"HSE06": 2.9, "DD-PBE0": 2.8, "HISS": 0.8, "HSE06, relaxed": 2.9}, "range_in_decades": 2.1, "H's_rate_over_D's": 3.1}, "250 °C": {"prefactor_THz": 150.0, "log10_of_the_rate_per_second": {"HSE06": 5.9, "DD-PBE0": 5.8, "HISS": 4.4, "HSE06, relaxed": 5.9}, "range_in_decades": 1.5, "H's_rate_over_D's": 2.1}, "400 °C": {"prefactor_THz": 110.0, "log10_of_the_rate_per_second": {"HSE06": 7.6, "DD-PBE0": 7.5, "HISS": 6.4, "HSE06, relaxed": 7.6}, "range_in_decades": 1.2, "H's_rate_over_D's": 1.8}}, "notes": ["At the saddle, in r²SCAN, the highest filled level lies over the conduction edge or within 0.3 eV of it, so in a larger cell the band may take its electrons.", "At the end, in r²SCAN and HSE06, the highest filled level lies over the conduction edge or within 0.3 eV of it, so in a larger cell the band may take its electrons."]}, {"hop": "from two H on metals to H₂", "saddles_on_the_way": 1, "H_moves_Å": [1.24, 3.06], "film's_change": {"furthest_move": "O by 0.70 Å", "move_over_0.5_Å": "1 O", "bonds_broken": "1 Zn–O"}, "saddle": {"its_unstable_mode_moves_most": "H", "hydrogen": [{"nearest_O_Å": 2.395, "its_metals": "Zn at 1.77 Å (3 O), Zn at 1.99 Å (4 O)", "other_H_Å": 1.354, "Bader_charge_e": -0.33}, {"nearest_O_Å": 2.524, "its_metals": "Zn at 1.62 Å (3 O), In at 1.86 Å (4 O)", "other_H_Å": 1.354, "Bader_charge_e": -0.24}], "atoms_within_3.5_Å_of_the_moving_H_xyz": "H 0.00 0.00 0.00; H 1.00 -0.30 -0.86; Zn 1.14 -0.80 0.83; In -1.76 0.05 0.58; O -1.64 1.79 -0.70; O -1.88 -1.77 -0.61; O 2.68 0.47 0.80; O 0.91 -2.69 0.18; Zn -1.31 -1.08 -2.34; O -0.94 1.64 2.21; O -0.19 0.45 -2.99; Zn 2.92 0.12 -1.12; In 0.14 2.42 -2.02; Zn 1.23 -2.57 -1.70; O 1.18 -1.65 2.65; Zn 2.17 2.47 0.78; O 2.16 1.70 -1.99; Zn -0.95 -3.31 0.28", "imaginary_wavenumber_cm⁻¹": 982}, "end": {"hydrogen_is": "H₂", "hydrogen": [{"nearest_O_Å": 1.868, "other_H_Å": 0.752, "Bader_charge_e": 0.05}, {"nearest_O_Å": 2.313, "its_metals": "Zn at 2.03 Å (3 O)", "other_H_Å": 0.752, "Bader_charge_e": -0.11}], "trapped_electrons": {"of_the_highest_filled_level": "Zn with 3 O has 14% (and gains 0.38 e), In with 4 O has 14% (and gains 0.49 e), Zn with 4 O has 7% (and gains 0.16 e)", "closest_of_those_metals": "Zn–In at 2.68 Å, against 3.44 in the perfect film"}}, "end_over_the_start_eV": {"r²SCAN": 0.26, "HSE06": 0.31, "DD-PBE0": 0.32, "HISS": 0.59, "HSE06, relaxed": 0.32}, "barrier's_range_across_methods": {"eV": 0.41, "percent_of_their_mean": 20}, "zero-point_change_eV": -0.12, "rates": {"100 °C": {"prefactor_THz": 2300.0, "log10_of_the_rate_per_second": {"DD-PBE0": -11.7, "HISS": -15.5}, "range_in_decades": 3.8, "H's_rate_over_D's": 3.2}, "250 °C": {"prefactor_THz": 840.0, "log10_of_the_rate_per_second": {"DD-PBE0": -4.4, "HISS": -7.1}, "range_in_decades": 2.7, "H's_rate_over_D's": 2.2}, "400 °C": {"prefactor_THz": 540.0, "log10_of_the_rate_per_second": {"DD-PBE0": -0.3, "HISS": -2.4}, "range_in_decades": 2.1, "H's_rate_over_D's": 1.8}}, "notes": ["At the saddle, in r²SCAN and HSE06, the highest filled level lies over the conduction edge or within 0.3 eV of it, so in a larger cell the band may take its electrons.", "At the saddle, relaxing in HSE06 led to another structure, with a move of 0.9 Å, so that has no value.", "At the end, in r²SCAN, the highest filled level lies over the conduction edge or within 0.3 eV of it, so in a larger cell the band may take its electrons."]}]}], "note_on_the_runs": "A run of rough relaxations has up to four, with the time of all and the steps of the longest.", "run_times": ["rough r²SCAN relaxations of a search, in our DFT code, 8 runs (157 atoms): 142 to 313 s each on 8 vCPUs (AMD EPYC).", "rough r²SCAN bands, with their saddles and descents, in our DFT code, 27 runs (157 atoms): 98 to 1,334 s each on 8 vCPUs (AMD EPYC, Intel Xeon).", "r²SCAN saddle search and single point, in our DFT code, 4 runs (157 atoms): 160 to 313 s each on 8 vCPUs (AMD EPYC).", "single points in HSE06, DD-PBE0, HISS, with the search for lower states, in our DFT code, 6 runs (157 atoms): 566 to 4,491 s each on 16 vCPUs (AMD EPYC, Intel Xeon).", "HSE06 saddle search and single point, in our DFT code, 3 runs (157 atoms): 476 to 1,648 s each on 16 vCPUs (AMD EPYC).", "r²SCAN relaxation and single point, in our DFT code, 3 runs (157 atoms): 134 to 214 s each on 8 vCPUs (AMD EPYC, Intel Xeon).", "HSE06 relaxation and single point, in our DFT code, 2 runs (157 atoms): 569 to 940 s each on 16 vCPUs (AMD EPYC, Intel Xeon).", "the whole cell's rough r²SCAN force constants, by finite differences, in our DFT code, 4 runs (157 atoms): 9,305 to 12,699 s each on 4 vCPUs (AMD EPYC).", "HSE06 relaxation and single point, in our DFT code (157 atoms): 23 s on one H100.", "single point with r²SCAN, then the RPA, in our DFT code, 2 runs (157 atoms): 76 to 77 s each on one H100."]}